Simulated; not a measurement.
{"series": "The size of a vacancy of Al in crystals with a gap, at the charge -1", "what_changes": "the host", "about": "These values are gathered from the members' own records, and the series may have further members that aren't given here. A pair of members is compared in the methods that have both. The methods disagree on it if two put it in opposite orders, each by more than any stated margin, and it's otherwise too close to tell if one is within that margin. Signs are counted likewise. A percentage is null where the mean size is within the margin. Agreement between methods doesn't show that they're right.", "quantities": [{"quantity": "the relaxation volume with the Fermi level tied to the valence band's edge, in Å³", "methods_and_checks": ["Plane-wave PAW DFT, from supercells' stresses, with each method on its own lattice. Against measurements, and as a share of their mean size, HSE06 missed the volumes of 12 dopants in Si, Ge, GaAs and diamond by 20% on average, the pressure shifts of 16 levels in Si, Ge, GaAs and InP by 19%, and the traceless dipoles of 6 defects in Si and diamond by 26%, with every clear sign right. Most of those levels' shifts are largely the band's own. No other host was checked, and so no oxide or nitride."], "members": [{"member": "wurtzite AlN", "HSE06": 4.0, "DD-r²SCAN": 4.0, "r²SCAN": 3.6}, {"member": "zinc-blende AlAs", "HSE06": -7.2, "DD-r²SCAN": -6.3, "r²SCAN": -7.4}, {"member": "α-Al2O3", "HSE06": 4.8, "DD-r²SCAN": 4.6, "r²SCAN": 3.4, "HSEsol": 4.3}, {"member": "θ-Al2O3", "HSE06": -2.5, "DD-r²SCAN": -2.7, "r²SCAN": -2.9}], "agreement": {"margin": 0.7, "all methods": {"on_each_member's_sign": {"agree": 4, "disagree": 0}, "on_each_pair's_order": {"agree": 5, "disagree": 0, "too_close_to_tell": 1}}, "DD-r²SCAN against HSE06": {"on_each_member's_sign": {"agree": 4, "disagree": 0}, "on_each_pair's_order": {"agree": 5, "disagree": 0, "too_close_to_tell": 1}, "mean_difference": 0.125, "mean_absolute_difference_as_percent_of_the_mean_size": 7.0, "mean_absolute_difference_in_changes_between_members_as_percent_of_their_mean_size": 8.2}, "r²SCAN against HSE06": {"on_each_member's_sign": {"agree": 4, "disagree": 0}, "on_each_pair's_order": {"agree": 5, "disagree": 0, "too_close_to_tell": 1}, "mean_difference": -0.6, "mean_absolute_difference_as_percent_of_the_mean_size": 13.0, "mean_absolute_difference_in_changes_between_members_as_percent_of_their_mean_size": 8.5}}}]}